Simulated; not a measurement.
{"series": "Adsorption of compounds of Ti on hydroxylated β-Ga₂O₃(010), with 5.8 terminal OH and 5.8 bridging OH per nm²", "what_changes": "the ligands", "about": "These values are gathered from the members' own records, and the series may have further members that aren't given here. A pair of members is compared in the methods that have both. The methods disagree on it if two put it in opposite orders, each by more than any stated margin, and it's otherwise too close to tell if one is within that margin. Signs are counted likewise. A percentage is null where the mean size is within the margin. Agreement between methods doesn't show that they're right.", "quantities": [{"quantity": "adsorption energy, in eV", "methods_and_checks": ["Plane-wave PAW DFT, with one adsorbate in a periodic slab's cell. A learned potential proposed the poses, r²SCAN+rVV10 relaxed the best, and the other functionals took its lowest structure, which they relaxed again on metals and left as it was elsewhere, so another form may be lower in them. Each value is for the lowest structure found in which the adsorbate stays whole, counted from the clean slab and the free adsorbate, and is negative for binding. A member that reacted in every start, or in effect in its lowest structure, is missing. Reactions weren't searched for and no barrier was calculated, so a member with no remark on a lower product may be only metastable too. Members can also differ in their cell, as each one's coverage shows, and unlike surfaces in their slab's thickness and in how fully they're ended."], "members": [{"member": "TiCl4", "note": "0.7 per nm²; Ti bonded to the surface's O at 2.08 Å, hydrogen-bonded; counted from a metastable form of the clean slab; its class is unchecked against measurements", "r²SCAN+rVV10": -1.85, "rev-vdW-DF2": -1.52, "RPBE-D3": -1.47, "HSE06-D3": -1.96, "ωB97M-V": -1.87}, {"member": "Ti(NMe2)4", "note": "0.7 per nm²; Ti bonded to the surface's O at 2.10 Å, with 1 Ti–N bond much stretched; counted from a metastable form of the clean slab; the search also met a lower product of a reaction, at -1.65 eV in r²SCAN+rVV10; its class is unchecked against measurements; its own record has a doubt", "r²SCAN+rVV10": -1.34, "rev-vdW-DF2": -0.99, "RPBE-D3": -1.09, "HSE06-D3": -1.21, "ωB97M-V": -1.29}, {"member": "Ti(OiPr)4", "note": "0.5 per nm²; Ti bonded to the surface's O at 2.08 Å, hydrogen-bonded; counted from a metastable form of the clean slab; its class is unchecked against measurements", "r²SCAN+rVV10": -2.0, "rev-vdW-DF2": -1.57, "RPBE-D3": -1.51, "HSE06-D3": -1.89, "ωB97M-V": -1.99}], "agreement": {"margin": 0.05, "all methods": {"on_each_member's_sign": {"agree": 3, "disagree": 0}, "on_each_pair's_order": {"agree": 2, "disagree": 1}}, "rev-vdW-DF2 against r²SCAN+rVV10": {"on_each_member's_sign": {"agree": 3, "disagree": 0}, "on_each_pair's_order": {"agree": 2, "disagree": 0, "too_close_to_tell": 1}, "mean_difference": 0.37, "mean_absolute_difference_as_percent_of_the_mean_size": 21.4, "mean_absolute_difference_in_changes_between_members_as_percent_of_their_mean_size": 15.2}, "RPBE-D3 against r²SCAN+rVV10": {"on_each_member's_sign": {"agree": 3, "disagree": 0}, "on_each_pair's_order": {"agree": 2, "disagree": 0, "too_close_to_tell": 1}, "mean_difference": 0.373, "mean_absolute_difference_as_percent_of_the_mean_size": 21.6, "mean_absolute_difference_in_changes_between_members_as_percent_of_their_mean_size": 36.4}, "HSE06-D3 against r²SCAN+rVV10": {"on_each_member's_sign": {"agree": 3, "disagree": 0}, "on_each_pair's_order": {"agree": 2, "disagree": 1}, "mean_difference": 0.0433, "mean_absolute_difference_as_percent_of_the_mean_size": 6.7, "mean_absolute_difference_in_changes_between_members_as_percent_of_their_mean_size": 36.4}, "ωB97M-V against r²SCAN+rVV10": {"on_each_member's_sign": {"agree": 3, "disagree": 0}, "on_each_pair's_order": {"agree": 3, "disagree": 0}, "mean_difference": 0.0133, "mean_absolute_difference_as_percent_of_the_mean_size": 1.5, "mean_absolute_difference_in_changes_between_members_as_percent_of_their_mean_size": 10.6}}}]}